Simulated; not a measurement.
{"formula": "Mg2CdP2", "space_group": "P3m1", "property": "effective masses", "method": {"name": "r²SCAN without spin–orbit coupling or phonons, as the bare bands' conductivity masses, averaged over each edge's carriers at 300 K", "program": "The DFT code and BoltzTraP2 26.3.1", "known_error": "In our tests against HSE06 with spin–orbit coupling, r²SCAN's mean masses were 8% off for the electrons of 12 semiconductors and 13% off for the holes of nine, which were mostly too light."}, "notes": ["A carrier's mass is the harmonic mean over directions.", "The distance to the next band is the least at one k-point, among the states within 0.1 eV of the edge.", "Coordinates of k are in the reciprocal axes of the conventional cell.", "The remaining notes are on the crystal's structure and ground state.", "The gap in r²SCAN is typically 20 to 30% too narrow, by our tests."], "values": {"electron_mass_mₑ": 0.27, "electron_masses_by_direction_mₑ": {"in the ab plane": 0.27, "along c": 0.28}, "electron_density_of_states_mass_mₑ": 0.96, "effective_density_of_conduction_states_at_300_K_per_cm3": 2.4e+19, "conduction_bottom_at": "near k = (0.43, 0, 0.33)", "distance_to_the_next_conduction_band_eV": 0.88, "hole_mass_mₑ": 0.44, "hole_masses_by_direction_mₑ": {"in the ab plane": 1.4, "along c": 0.18}, "hole_density_of_states_mass_mₑ": 0.89, "effective_density_of_valence_states_at_300_K_per_cm3": 2.1e+19, "valence_top_at": "Γ", "distance_to_the_next_valence_band_eV": 0.06}, "structure": {"cell": {"a": 4.161, "c": 6.659}, "sites": [["Mg", "1a", 0, 0, 0], ["Mg", "1b", "1/3", "2/3", 0.3555], ["Cd", "1c", "2/3", "1/3", 0.7226], ["P", "1a", 0, 0, 0.5834], ["P", "1c", "2/3", "1/3", 0.1289]], "relaxed_in": "r²SCAN", "starting_structure": "a guess, made by putting other elements into another crystal's structure, and relaxing or resizing it with learned potentials"}, "ground_state": {"method": "r²SCAN", "program": "dft", "energy_above_hull_meV_per_atom": 42, "magnetic_order": "none"}, "run_times": {"this_property": ["r²SCAN single point with band energies, 6 runs (5 atoms, 144 k-points): from 7 s (bands at 2 k-points) to 25 s (bands at 320 k-points) on 4 vCPUs (Intel Xeon), summing to 1.8 min.", "BoltzTraP2, band interpolation and Boltzmann transport (5 atoms, 4 bands, 541 irreducible k-points): 10 s on 4 vCPUs (Intel Xeon).", "Together these used 8.0 vCPU-minutes."]}}